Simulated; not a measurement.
{"series": "Adsorption of compounds of Zr on bare amorphous InGaZnO₄", "what_changes": "the ligands", "about": "These values are gathered from the members' own records, and the series may have further members that aren't given here. A pair of members is compared in the methods that have both. The methods disagree on it if two put it in opposite orders, each by more than any stated margin, and it's otherwise too close to tell if one is within that margin. Signs are counted likewise. A percentage is null where the mean size is within the margin. Agreement between methods doesn't show that they're right.", "quantities": [{"quantity": "adsorption energy, in eV", "methods_and_checks": ["Plane-wave PAW DFT, with one adsorbate in a periodic slab's cell. A learned potential proposed the poses, r²SCAN+rVV10 relaxed the best, and the other functionals took its lowest structure, which they relaxed again on metals and left as it was elsewhere, so another form may be lower in them. Each value is for the lowest structure found in which the adsorbate stays whole, counted from the clean slab and the free adsorbate, and is negative for binding. A member that reacted in every start, or in effect in its lowest structure, is missing. Reactions weren't searched for and no barrier was calculated, so a member with no remark on a lower product may be only metastable too. Members can also differ in their cell, as each one's coverage shows, and unlike surfaces in their slab's thickness and in how fully they're ended."], "members": [{"member": "ZrCl4", "note": "0.9 per nm²; Zr bonded to the surface's O at 2.01 Å; its class is unchecked against measurements", "r²SCAN+rVV10": -3.76, "rev-vdW-DF2": -3.14, "RPBE-D3": -2.79, "HSE06-D3": -3.85, "ωB97M-V": -3.93}, {"member": "Zr(NMe2)4", "note": "0.9 per nm²; Zr bonded to the surface's O at 2.04 Å, with 1 Zr–N bond much stretched; its class is unchecked against measurements; its own record has a doubt", "r²SCAN+rVV10": -4.43, "rev-vdW-DF2": -3.59, "RPBE-D3": -3.42, "HSE06-D3": -4.26, "ωB97M-V": -4.64}, {"member": "ZrCp(NMe2)3", "note": "0.9 per nm²; Zr bonded to the surface's O at 2.12 Å; the search also met a lower product of a reaction, at -4.11 eV in r²SCAN+rVV10; its class is unchecked against measurements", "r²SCAN+rVV10": -3.71, "rev-vdW-DF2": -3.05, "RPBE-D3": -3.17, "HSE06-D3": -3.61, "ωB97M-V": -3.81}], "agreement": {"margin": 0.05, "all methods": {"on_each_member's_sign": {"agree": 3, "disagree": 0}, "on_each_pair's_order": {"agree": 2, "disagree": 1}}, "rev-vdW-DF2 against r²SCAN+rVV10": {"on_each_member's_sign": {"agree": 3, "disagree": 0}, "on_each_pair's_order": {"agree": 2, "disagree": 0, "too_close_to_tell": 1}, "mean_difference": 0.707, "mean_absolute_difference_as_percent_of_the_mean_size": 17.8, "mean_absolute_difference_in_changes_between_members_as_percent_of_their_mean_size": 30.6}, "RPBE-D3 against r²SCAN+rVV10": {"on_each_member's_sign": {"agree": 3, "disagree": 0}, "on_each_pair's_order": {"agree": 2, "disagree": 0, "too_close_to_tell": 1}, "mean_difference": 0.84, "mean_absolute_difference_as_percent_of_the_mean_size": 21.2, "mean_absolute_difference_in_changes_between_members_as_percent_of_their_mean_size": 65.3}, "HSE06-D3 against r²SCAN+rVV10": {"on_each_member's_sign": {"agree": 3, "disagree": 0}, "on_each_pair's_order": {"agree": 2, "disagree": 0, "too_close_to_tell": 1}, "mean_difference": 0.06, "mean_absolute_difference_as_percent_of_the_mean_size": 3.0, "mean_absolute_difference_in_changes_between_members_as_percent_of_their_mean_size": 36.1}, "ωB97M-V against r²SCAN+rVV10": {"on_each_member's_sign": {"agree": 3, "disagree": 0}, "on_each_pair's_order": {"agree": 2, "disagree": 0, "too_close_to_tell": 1}, "mean_difference": -0.16, "mean_absolute_difference_as_percent_of_the_mean_size": 4.0, "mean_absolute_difference_in_changes_between_members_as_percent_of_their_mean_size": 15.3}}}]}